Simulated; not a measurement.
{"material": "Fd-3m Si(111) on P-3m1 CaI₂(0001)", "family": "junctions of semiconductors and insulators", "design": {"substrate": "CaI2", "film": "Si", "fit": 1}, "method": "One abrupt interface between two stoichiometric slabs in vacuum, at 0 K, with the film strained to the substrate. Indices are on the axes of each space group's standard setting. Each crystal was relaxed beforehand in r²SCAN+rVV10 in VASP. The learned potential PET-MAD ranked its faces and endings, and with D3 chose the arrangement, and but for magnetic metals and some other magnets set the film's thinning and inner displacements and each slab's far face, which DFT holds as they are. r²SCAN+rVV10 in our DFT code (PAW, 480 eV, dipole correction) relaxed up to 6 Å on each side of the interface, and the same atoms of each slab alone, for up to three pairs of endings. The values are those of the pair with the highest work of separation less the cost of its two cuts, which is the potential's less what the bare slabs gain in DFT. A bare slab of diamond, Si, Ge or SiC is then run again, as a single point, from parallel and opposed spins on its atoms that lack a fourth neighbour. If that lowers it by over 0.02 J/m², the joined cell is run from the same start. A cell that spin lowers by over 0.005 J/m², and leaves with a force of over 0.3 eV/Å, is relaxed again with it, and each cell's lowest state counts. That is done for the first pair of endings, and for any other that trails it by less than the first's bare slabs gain plus 0.15 J/m², and their ranking then counts each joined cell's gain too. Band edges are those of the unstrained bulk crystals in HSE06, plus any spin–orbit shift, lined up by the atoms' potentials in each slab's middle, and followed to the interface along any field there. The spin–orbit shifts of CaI₂ are from r²SCAN in VASP.", "check_against_measurements": {"summary": "The valence offsets were compared with published measurements on 103 pairs, whatever face was measured, and the conduction offsets on 40, many of them derived from measured gaps. They were 0.91 and 0.93 eV off (root mean square). Half of the valence offsets were within 0.38 eV, but 19 missed by over 1 eV, and the worst by 3.9 eV. Sorted afterwards, those with a face that is said to be made neutral by a partly filled plane, or with a warning of a field, did no better than predicting no change, and those with a gap of over 6 eV were about 1.2 eV off. The work and the dipole are unchecked. About a fifth of the library was added after this comparison: most of its magnets, ordered alloys and semimetals, every crystal of over 24 atoms, and those with Pr, Nd or a noble gas.", "properties": {"valence offset": {"bar": "missed, with a mean error in a change of 0.92 eV, against a bar of 0.35 and 1.76 for predicting no change", "least_change_taken_as_resolved": "0.95 eV"}, "conduction offset": {"bar": "missed, with a mean error in a change of 0.70 eV, against a bar of 0.35 and 1.42 for predicting no change", "least_change_taken_as_resolved": "0.95 eV"}}}, "known_limit": "Our DFT code often warns that a k-mesh, which is shifted off Γ, lacks the crystal's symmetry. For 107 bulk crystals with that warning, the HSE06 gaps were within 0.1 eV of VASP's. Its effect on the slabs is untested.", "warnings": ["Nothing tests how far the two crystals would react in time, or whether this interface could be grown. Other faces, endings or oxygen contents can give very different values."], "caution": "Some of these results are doubtful; see the notes after them.", "substrate": {"formula": "CaI2", "space_group": "P-3m1", "lattice_lengths_A": [4.473, 4.473, 6.988], "face": "(0001)", "cells_in_the_ending": 1, "outer_planes_before_relaxing": "I, Ca at 1.8 Å", "on_the_relaxed_bare_face": "each element's outermost atom lies at a depth of 0.0 Å for I and 1.8 Å for Ca", "hse06_gap_eV": 4.28, "r2scan_rvv10_gap_without_spin_orbit_coupling_eV": 3.91, "spin_orbit_coupling_included": true, "bare_ionisation_energy_eV": 6.77, "bare_electron_affinity_eV": 2.49}, "film": {"formula": "Si", "space_group": "Fd-3m", "lattice_lengths_A": [5.431, 5.431, 5.431], "face": "(111)", "cells_in_the_ending": 1, "outer_planes_before_relaxing": "Si, Si at 0.8 Å", "note": "The lattice lengths are the unstrained crystal's, and the bare levels the strained film's.", "hse06_gap_eV": 1.12, "r2scan_rvv10_gap_without_spin_orbit_coupling_eV": 0.72, "spin_orbit_coupling_included": false, "bare_ionisation_energy_eV": 5.21, "bare_electron_affinity_eV": 4.1}, "fit": "4 cells of Si(111) on 3 of CaI₂(0001), with [1-10] along [1-100], in 52.0 Å² and 95 atoms; the film is strained by +0.9% and +0.9% in the plane and −0.3% along its normal", "values": {"valence_offset_eV": null, "conduction_offset_eV": null, "work_of_separation_J_per_m2": null, "shortest_distance_across_A": null, "interface_dipole_eV": null, "alignment": null}, "standard_errors": {}, "definitions": {"valence_offset_eV": "The film's valence edge less the substrate's.", "conduction_offset_eV": "The film's conduction edge less the substrate's.", "work_of_separation_J_per_m2": "The energy to part the interface into two relaxed slabs, with the film still strained.", "shortest_distance_across_A": "The shortest distance between an atom of the substrate and one of the film.", "interface_dipole_eV": "How far joining raises the film's levels against the substrate's, from where a common vacuum level puts them."}, "search": ["CaI₂ ends, before relaxing and in one cell of its face, in I, Ca at 1.8 Å", "Si ends, before relaxing and in one cell of its face, in Si, Si at 0.8 Å", "the far face of Si, away from the interface, is capped with hydrogen, which the count of atoms includes"], "other_endings": [], "bonding": null, "structure": {"cell_A": [[0.0, 7.747, 0.0], [-6.709, -3.873, 0.0], [0.0, 0.0, 60.48]], "symbols": "I Ca I I Ca I I Ca I I Ca I I Ca I I Ca I I Ca I I Ca I I Ca I Si Si Si Si Si Si Si Si Si Si Si Si Si Si Si Si H Si Si Si Si Si Si Si Si Si Si Si Si Si Si Si Si H Si Si Si Si Si Si Si Si Si Si Si Si Si Si Si Si H Si Si Si Si Si Si Si Si Si Si Si Si Si Si Si Si H", "substrate_atoms": 27, "positions_from_the_learned_potential_A": [[-2.24, 1.29, 7.71], [-4.48, -0.0, 9.48], [-4.47, 2.58, 11.25], [-2.24, 1.29, 14.72], [-4.47, -0.0, 16.5], [-4.47, 2.58, 18.27], [-2.27, 1.22, 21.72], [-4.46, -0.05, 23.58], [-4.46, 2.6, 25.25], [-4.47, 5.16, 7.71], [-0.0, 7.74, 9.48], [-0.0, 2.58, 11.25], [-4.47, -2.58, 14.72], [0.0, 0.0, 16.5], [0.0, 2.58, 18.27], [-4.45, 5.17, 21.72], [-6.69, 3.83, 23.41], [-0.05, 2.5, 25.24], [-0.0, 5.16, 7.71], [-2.24, 3.87, 9.48], [-2.24, -1.29, 11.25], [-6.71, 1.29, 14.72], [-2.24, 3.87, 16.5], [-2.24, 6.46, 18.27], [-6.64, 1.22, 21.72], [-2.22, 3.83, 23.42], [-2.15, 6.39, 25.24], [-5.6, 1.7, 51.28], [-3.36, 1.69, 50.53], [-3.36, 1.69, 48.18], [-4.48, 3.63, 47.41], [-4.47, 3.63, 45.06], [-5.59, 1.69, 44.29], [-5.59, 1.69, 41.94], [-3.36, 1.69, 41.17], [-3.36, 1.69, 38.81], [-4.47, 3.63, 38.04], [-4.47, 3.63, 35.69], [-5.59, 1.69, 34.92], [-5.59, 1.7, 32.56], [-3.35, 1.7, 31.8], [-3.4, 1.61, 29.42], [-4.43, 3.64, 28.93], [-5.6, 1.7, 52.77], [-5.6, -2.18, 51.28], [-3.36, 5.57, 50.53], [-3.36, 5.57, 48.18], [-4.48, -0.24, 47.41], [-4.47, -0.24, 45.06], [-5.59, -2.18, 44.29], [-5.59, -2.18, 41.94], [-3.36, 5.57, 41.17], [-3.36, 5.57, 38.81], [-4.47, -0.24, 38.04], [-4.47, -0.24, 35.69], [-5.59, -2.18, 34.92], [-5.59, -2.18, 32.56], [-3.36, 5.57, 31.8], [-3.41, 5.68, 29.42], [-4.47, -0.23, 28.35], [-5.6, -2.18, 52.77], [-2.25, 3.63, 51.28], [-0.01, 3.63, 50.53], [-0.0, 3.63, 48.18], [-1.12, 5.57, 47.41], [-1.12, 5.57, 45.06], [-2.24, 3.63, 44.29], [-2.24, 3.63, 41.94], [-0.0, 3.63, 41.17], [-0.0, 3.63, 38.81], [-1.12, 5.57, 38.04], [-1.12, 5.57, 35.69], [-2.24, 3.63, 34.92], [-2.23, 3.64, 32.55], [-6.71, -0.24, 31.8], [-6.59, -0.22, 29.42], [-1.14, 5.55, 28.9], [-2.25, 3.63, 52.77], [-2.25, -0.24, 51.28], [-0.01, 7.5, 50.53], [-0.0, 7.5, 48.18], [-1.12, 1.69, 47.41], [-1.12, 1.69, 45.06], [-2.24, -0.24, 44.29], [-2.24, -0.24, 41.94], [-0.0, 7.5, 41.17], [-0.0, 7.5, 38.81], [-1.12, 1.69, 38.04], [-1.12, 1.69, 35.69], [-2.24, -0.24, 34.92], [-2.24, -0.24, 32.56], [-6.71, 3.64, 31.8], [-0.0, 7.52, 29.4], [-1.13, 1.74, 28.91], [-2.25, -0.24, 52.77]], "relaxed_positions_A": [[-2.24, 1.29, 7.71], [-4.48, -0.0, 9.48], [-4.47, 2.58, 11.25], [-2.24, 1.29, 14.72], [-4.47, 0.0, 16.5], [-4.47, 2.58, 18.27], [-2.28, 1.25, 21.78], [-4.47, -0.02, 23.65], [-4.48, 2.62, 25.35], [-4.47, 5.16, 7.71], [-0.0, 7.74, 9.48], [-0.0, 2.58, 11.25], [-4.47, -2.58, 14.72], [0.0, 0.0, 16.5], [0.0, 2.58, 18.27], [-4.47, 5.19, 21.78], [-6.7, 3.85, 23.49], [-0.05, 2.52, 25.31], [-0.0, 5.16, 7.71], [-2.24, 3.87, 9.48], [-2.24, -1.29, 11.25], [-6.71, 1.29, 14.72], [-2.24, 3.87, 16.5], [-2.24, 6.46, 18.27], [-6.67, 1.24, 21.78], [-2.24, 3.85, 23.51], [-2.18, 6.41, 25.29], [-5.6, 1.7, 51.19], [-3.36, 1.7, 50.45], [-3.36, 1.7, 48.1], [-4.48, 3.64, 47.33], [-4.47, 3.64, 44.98], [-5.59, 1.7, 44.21], [-5.59, 1.7, 41.85], [-3.35, 1.7, 41.08], [-3.35, 1.7, 38.73], [-4.47, 3.64, 37.95], [-4.47, 3.64, 35.6], [-5.59, 1.7, 34.83], [-5.59, 1.69, 32.47], [-3.36, 1.71, 31.71], [-3.38, 1.61, 29.32], [-4.42, 3.64, 28.94], [-5.6, 1.7, 52.68], [-5.6, -2.17, 51.19], [-3.36, 5.57, 50.45], [-3.36, 5.57, 48.1], [-4.48, -0.24, 47.33], [-4.47, -0.24, 44.98], [-5.59, -2.17, 44.21], [-5.59, -2.18, 41.85], [-3.35, 5.57, 41.08], [-3.35, 5.57, 38.73], [-4.47, -0.24, 37.95], [-4.47, -0.24, 35.6], [-5.59, -2.17, 34.83], [-5.59, -2.18, 32.48], [-3.36, 5.57, 31.69], [-3.36, 5.68, 29.31], [-4.47, -0.23, 28.31], [-5.6, -2.17, 52.68], [-2.24, 3.64, 51.19], [-0.01, 3.64, 50.45], [-0.0, 3.64, 48.1], [-1.12, 5.57, 47.33], [-1.12, 5.57, 44.98], [-2.24, 3.64, 44.21], [-2.23, 3.64, 41.85], [0.0, 3.64, 41.08], [0.0, 3.64, 38.73], [-1.12, 5.57, 37.95], [-1.12, 5.57, 35.6], [-2.24, 3.64, 34.83], [-2.23, 3.64, 32.46], [-6.7, -0.25, 31.7], [-6.6, -0.24, 29.34], [-1.1, 5.54, 28.71], [-2.24, 3.64, 52.68], [-2.24, -0.24, 51.19], [-0.01, 7.51, 50.45], [-0.0, 7.51, 48.1], [-1.12, 1.7, 47.33], [-1.12, 1.7, 44.98], [-2.24, -0.24, 44.21], [-2.23, -0.24, 41.85], [0.0, 7.51, 41.08], [0.0, 7.51, 38.73], [-1.12, 1.7, 37.95], [-1.12, 1.7, 35.6], [-2.24, -0.24, 34.83], [-2.24, -0.24, 32.47], [-6.71, 3.63, 31.72], [-0.0, 7.5, 29.33], [-1.11, 1.73, 28.79], [-2.24, -0.23, 52.68]], "largest_force_eV_per_A": 0.037}, "spins_of_the_dangling_bonds": ["from a start with opposed spins, and in our DFT code's spheres, the 4 atoms with dangling bonds on Si's joining face keep 0.23 µB, of both signs, when it's bare, and 0.06 to 0.23 µB, of both signs, in the joined cell", "spin on the dangling bonds of its joining face lowers Si's bare slab by 0.21 J/m², once it's relaxed again", "starting the dangling bonds with spin lowers the joined cell by 0.08 J/m², once it's relaxed again"], "notes_on_the_results": {"warnings": ["Alone, the slab of Si isn't fully reconstructed, and only its spins keep states out of the depths of its gap. Its bare levels, the dipole and the work may therefore be far from a real surface's, and so may the line-up where the crystals hardly bond.", "The joined cell has next to no gap in r²SCAN, so the offsets depend on how the states there are filled.", "The dangling bonds' spins were started only in the collinear ways that the method names, on structures that were found without them. r²SCAN often favours magnetism too much, and the real face may have none."], "why_null": "Values of valence_offset_eV, conduction_offset_eV, work_of_separation_J_per_m2, shortest_distance_across_A, interface_dipole_eV, alignment and bonding that aren't known to be sound are left out."}, "run_times": ["structure search with the learned potential PET-MAD and D3 (95 atoms): 212 s on 16 vCPUs (AMD EPYC).", "r²SCAN+rVV10 potentials and edges of a bulk crystal in our DFT code, 2 runs (2 to 3 atoms): 3 to 5 s each on 16 vCPUs (AMD EPYC, Intel Xeon).", "HSE06 band edges of a bulk crystal in our DFT code, 2 runs (2 to 3 atoms): 5 to 6 s each on 16 vCPUs (AMD EPYC, Intel Xeon).", "r²SCAN+rVV10 relaxation of a slab in our DFT code, 3 runs (27 to 95 atoms): 22 to 337 s each on 16 vCPUs (AMD EPYC).", "r²SCAN+rVV10 single point of a slab in our DFT code, 3 runs (27 to 95 atoms): 13 to 104 s each on 16 vCPUs (AMD EPYC).", "r²SCAN+rVV10 single point of a slab, from further starts of its spins, in our DFT code, 5 runs (68 to 95 atoms): 68 to 411 s each on 16 vCPUs (AMD EPYC, Intel Xeon).", "r²SCAN+rVV10 relaxation of a slab, from further starts of its spins, in our DFT code, 2 runs (68 to 95 atoms): 464 to 986 s each on 16 vCPUs (Intel Xeon).", "HSE06 band edges of CaI₂, at listed points and over the zone, in our DFT code (3 atoms): 13 s on 16 vCPUs (AMD EPYC).", "HSE06 band edges of Si, at listed points and over the zone, in our DFT code (2 atoms): 7 s on 16 vCPUs (AMD EPYC)."]}